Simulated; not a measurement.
{"series": "Pairs of Hf on a site of Y with a defect on a site of O in bixbyite Y2O3, at the charge -1", "what_changes": "the partner", "about": "These values are gathered from the members' own records, and the series may have further members that aren't given here. A pair of members is compared in the methods that have both. The methods disagree on it if two put it in opposite orders, each by more than any stated margin, and it's otherwise too close to tell if one is within that margin. Signs are counted likewise. A percentage is null where the mean size is within the margin. Agreement between methods doesn't show that they're right.", "quantities": [{"quantity": "the relaxation volume with the Fermi level tied to the valence band's edge, in Å³", "methods_and_checks": ["Plane-wave PAW DFT, from supercells' stresses, with each method on its own lattice. Against measurements, and as a share of their mean size, HSE06 missed the volumes of 12 dopants in Si, Ge, GaAs and diamond by 20% on average, the pressure shifts of 16 levels in Si, Ge, GaAs and InP by 19%, and the traceless dipoles of 6 defects in Si and diamond by 26%, with every clear sign right. Most of those levels' shifts are largely the band's own. No other host was checked, and so no oxide or nitride."], "members": [{"member": "F on a site of O", "HSE06": 3.4, "DD-r²SCAN": 2.9, "r²SCAN": 2.8}, {"member": "N on a site of O", "HSE06": -2.0, "DD-r²SCAN": -2.2, "r²SCAN": -2.4}, {"member": "a vacancy of O", "HSE06": 0.1, "DD-r²SCAN": -0.2, "HSEsol": -0.3}], "agreement": {"margin": 0.7, "all methods": {"on_each_member's_sign": {"agree": 2, "disagree": 0, "too_close_to_tell": 1}, "on_each_pair's_order": {"agree": 3, "disagree": 0}}, "DD-r²SCAN against HSE06": {"on_each_member's_sign": {"agree": 2, "disagree": 0, "too_close_to_tell": 1}, "on_each_pair's_order": {"agree": 3, "disagree": 0}, "mean_difference": -0.333, "mean_absolute_difference_as_percent_of_the_mean_size": 18.2, "mean_absolute_difference_in_changes_between_members_as_percent_of_their_mean_size": 5.6}, "r²SCAN against HSE06": {"on_each_member's_sign": {"agree": 2, "disagree": 0}, "on_each_pair's_order": {"agree": 1, "disagree": 0}, "mean_difference": -0.5, "mean_absolute_difference_as_percent_of_the_mean_size": 18.5, "mean_absolute_difference_in_changes_between_members_as_percent_of_their_mean_size": 3.7}}}]}